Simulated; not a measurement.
{"material": "Pnma CaMnO₃(010) on Fd-3m C(100)", "family": "junctions of semiconductors and insulators", "design": {"substrate": "C", "film": "CaMnO3", "fit": 1}, "method": "One abrupt interface between two stoichiometric slabs in vacuum, at 0 K, with the film strained to the substrate. Indices are on the axes of each space group's standard setting. Each crystal was relaxed beforehand in r²SCAN+rVV10 in VASP. The learned potential PET-MAD ranked its faces and endings, and with D3 chose the arrangement, and but for magnetic metals and some other magnets set the film's thinning and inner displacements and each slab's far face, which DFT holds as they are. r²SCAN+rVV10 in our DFT code (PAW, 480 eV, dipole correction) relaxed up to 6 Å on each side of the interface, and the same atoms of each slab alone, for up to three pairs of endings. The values are those of the pair with the highest work of separation less the cost of its two cuts, which is the potential's less what the bare slabs gain in DFT. Band edges are those of the unstrained bulk crystals in HSE06, plus any spin–orbit shift from r²SCAN in VASP, lined up by the atoms' potentials in each slab's middle, and followed to the interface along any field there.", "check_against_measurements": {"summary": "The valence offsets were compared with published measurements on 103 pairs, whatever face was measured, and the conduction offsets on 40, many of them derived from measured gaps. They were 0.91 and 0.93 eV off (root mean square). Half of the valence offsets were within 0.38 eV, but 19 missed by over 1 eV, and the worst by 3.9 eV. Sorted afterwards, those with a face that is said to be made neutral by a partly filled plane, or with a warning of a field, did no better than predicting no change, and those with a gap of over 6 eV were about 1.2 eV off. The work and the dipole are unchecked. About a fifth of the library was added after this comparison: most of its magnets, ordered alloys and semimetals, every crystal of over 24 atoms, and those with Pr, Nd or a noble gas.", "properties": {"valence offset": {"bar": "missed, with a mean error in a change of 0.92 eV, against a bar of 0.35 and 1.76 for predicting no change", "least_change_taken_as_resolved": "0.95 eV"}, "conduction offset": {"bar": "missed, with a mean error in a change of 0.70 eV, against a bar of 0.35 and 1.42 for predicting no change", "least_change_taken_as_resolved": "0.95 eV"}}}, "known_limit": "Our DFT code often warns that a k-mesh, which is shifted off Γ, lacks the crystal's symmetry. For 107 bulk crystals with that warning, the HSE06 gaps were within 0.1 eV of VASP's. Its effect on the slabs is untested.", "warnings": ["Real CaMnO₃ has another antiferromagnetic order than this one.", "HSE06 can miss a magnet's gap by over 1 eV. It makes those of iron(III)'s and chromium(III)'s oxides too wide, and those of manganese(II)'s compounds too narrow.", "Nothing tests how far the two crystals would react in time, or whether this interface could be grown. Other faces, endings or oxygen contents can give very different values."], "caution": "Some of these results are doubtful; see the notes after them.", "substrate": {"formula": "C", "space_group": "Fd-3m", "lattice_lengths_A": [3.559, 3.559, 3.559], "face": "(100)", "cells_in_the_ending": 1, "outer_planes_before_relaxing": "C, C at 0.9 Å, C at 1.8 Å, C at 2.7 Å", "hse06_gap_eV": 5.3, "r2scan_rvv10_gap_without_spin_orbit_coupling_eV": 4.34, "spin_orbit_coupling_included": false, "bare_ionisation_energy_eV": 6.67, "bare_electron_affinity_eV": 1.37}, "film": {"formula": "CaMnO3", "space_group": "Pnma", "lattice_lengths_A": [5.281, 7.41, 5.243], "face": "(010)", "cells_in_the_ending": 1, "outer_planes_before_relaxing": "Mn₂O₂, O₂ at 0.5 Å, Ca₂O₂ at 2.1 Å", "on_the_relaxed_bare_face": "each element's outermost atom lies at a depth of 0.0 Å for O, 0.3 Å for Mn and 2.0 Å for Ca", "space_group_note": "The group is that without the spins. The cell was relaxed in a magnetic order of lower symmetry.", "note": "The lattice lengths are the unstrained crystal's, and the bare levels the strained film's.", "hse06_gap_eV": 1.91, "r2scan_rvv10_gap_without_spin_orbit_coupling_eV": 1.12, "spin_orbit_coupling_included": false, "bare_ionisation_energy_eV": 8.46, "bare_electron_affinity_eV": 6.55}, "fit": "1 cell of CaMnO₃(010) on 4 of C(100), with [001] along [011], in 25.3 Å² and 132 atoms; the film is strained by −4.0% and −4.7% in the plane and +4.3% along its normal", "values": {"valence_offset_eV": -0.04, "conduction_offset_eV": -3.43, "work_of_separation_J_per_m2": 2.78, "shortest_distance_across_A": 1.43, "interface_dipole_eV": 1.75, "alignment": "between types I and II, as the two valence edges are nearly level"}, "standard_errors": {}, "definitions": {"valence_offset_eV": "The film's valence edge less the substrate's.", "conduction_offset_eV": "The film's conduction edge less the substrate's.", "work_of_separation_J_per_m2": "The energy to part the interface into two relaxed slabs, with the film still strained.", "shortest_distance_across_A": "The shortest distance between an atom of the substrate and one of the film.", "interface_dipole_eV": "How far joining raises the film's levels against the substrate's, from where a common vacuum level puts them."}, "search": ["the learned potential PET-MAD, with D3's dispersion, relaxed 32 placings of 2 pairs of endings, and has a work of separation of 1.48 J/m² for this one", "C ends, before relaxing and in one cell of its face, in C, C at 0.9 Å, C at 1.8 Å, C at 2.7 Å", "CaMnO₃ ends, before relaxing and in one cell of its face, in Mn₂O₂, O₂ at 0.5 Å, Ca₂O₂ at 2.1 Å", "the far face of C, away from the interface, is capped with hydrogen, which the count of atoms includes", "the potential has no spin, and was given Ge in place of Mn"], "other_endings": ["in the same DFT with CaMnO₃ ending in Ca₂O₂, Mn₂O₂ at 1.7 Å, O₂ at 2.1 Å, which ranks 2.18 J/m² behind: valence offset +0.80 eV, conduction offset −2.60 eV, dipole −1.36 eV and work of separation 0.64 J/m², with a bare ionisation energy of 4.51 eV for CaMnO₃ and O–C nearest across (its joined cell's furthest atom, of C, moved 0.61 Å; less sure, for a field in a slab, next to no gap in the joined cell and states deep in a bare slab's gap)"], "bonding": "shortest distance across 1.43 Å (O–C, the film's atom first); contacts within 1.17 times their covalent radii and 0.7 Å of both atoms' shortest: O–C 3.9 per nm² at 1.43 Å, Mn–C 7.9 per nm² at 2.00–2.02 Å", "magnetism": ["bulk CaMnO₃ is antiferromagnetic, with 2.7 µB on Mn, which came lowest from 4 collinear starts in VASP's r²SCAN before it was relaxed, by 2 meV for each magnetic atom; longer and non-collinear orders weren't tried, and the real crystal's may differ", "in our DFT code's spheres, which differ from VASP's, its magnetic atoms nearest the interface have 2.4 to 2.5 µB on Mn, against 2.4 µB on Mn at the bare face; inside the slab they have 2.4 µB on Mn", "CaMnO₃'s cells are counted as magnetic ones, and its slab's moments needn't cancel", "with spins started as in the bulk, the joined cell has 0.0 µB, and its parts 0.0"], "moments_of_the_structures_atoms_bohr_magnetons": [-0.0, -0.0, -0.0, -0.0, -0.0, -0.0, -0.0, -0.0, -0.0, -0.0, -0.0, 0.0, 0.0, 0.0, 0.0, 0.0, 0.0, -0.0, -0.0, -0.0, -0.0, -0.0, -0.0, -0.0, -0.0, -0.0, -0.0, -0.0, -0.0, -0.0, 0.0, 0.0, 0.01, -0.05, 0.0, -0.0, -0.0, -0.0, -0.0, -0.0, -0.0, -0.0, -0.0, -0.0, -0.0, 0.0, -0.0, -0.0, -0.0, -0.01, 0.0, -0.07, -0.0, -0.0, -0.0, -0.0, -0.0, -0.0, -0.0, -0.0, -0.0, -0.0, -0.0, 0.0, -0.0, 0.0, -0.0, -0.0, 0.0, 0.01, 0.0, -0.0, -0.0, -0.0, -0.01, -0.01, -0.09, -0.09, -2.37, -2.37, -0.08, -0.08, 0.0, 0.0, -0.0, -0.01, 0.09, 0.09, 2.36, 2.37, 0.09, 0.09, -0.0, 0.0, 0.0, 0.0, -0.09, -0.09, -2.36, -2.36, -0.09, -0.09, -0.0, -0.0, 0.0, 0.0, 0.09, 0.09, 2.36, 2.36, 0.09, 0.09, -0.0, -0.0, -0.01, -0.0, -0.08, -0.08, -2.35, -2.35, -0.09, -0.09, 0.0, -0.0, 0.03, 0.02, 0.11, 0.08, 2.48, 2.42, 0.03, 0.01], "structure": {"cell_A": [[5.033, 0.0, 0.0], [0.0, 5.033, 0.0], [0.0, 0.0, 51.2]], "symbols": "C C C C C C C C C C C C C C C C H H C C C C C C C C C C C C C C C C H H C C C C C C C C C C C C C C C C H H C C C C C C C C C C C C C C C C H H Ca Ca O O O O Mn Mn O O Ca Ca O O O O Mn Mn O O Ca Ca O O O O Mn Mn O O Ca Ca O O O O Mn Mn O O Ca Ca O O O O Mn Mn O O Ca Ca O O O O Mn Mn O O", "substrate_atoms": 72, "positions_from_the_learned_potential_A": [[0.15, 1.26, 7.87], [5.03, 0.0, 8.71], [1.26, 0.0, 9.6], [1.26, 1.26, 10.49], [5.03, 1.26, 11.38], [0.0, 0.0, 12.26], [1.26, 0.0, 13.15], [1.26, 1.26, 14.04], [0.0, 1.26, 14.93], [0.0, 0.0, 15.82], [1.26, 0.0, 16.71], [1.25, 1.26, 17.59], [0.01, 1.26, 18.54], [5.03, 5.03, 19.47], [1.33, 0.01, 20.33], [1.62, 1.31, 21.15], [4.79, 1.26, 6.85], [1.15, 1.26, 7.62], [0.15, 3.78, 7.87], [5.03, 2.52, 8.71], [1.26, 2.52, 9.6], [1.26, 3.77, 10.49], [5.03, 3.77, 11.38], [0.0, 2.52, 12.26], [1.26, 2.52, 13.15], [1.26, 3.77, 14.04], [0.0, 3.77, 14.93], [0.0, 2.52, 15.82], [1.26, 2.52, 16.71], [1.25, 3.77, 17.6], [5.03, 3.77, 18.54], [0.02, 2.52, 19.46], [1.37, 2.52, 20.25], [1.8, 3.76, 21.04], [4.79, 3.78, 6.85], [1.15, 3.77, 7.62], [2.66, 1.26, 7.87], [2.51, 0.0, 8.71], [3.77, 0.0, 9.6], [3.78, 1.26, 10.49], [2.52, 1.26, 11.38], [2.52, 0.0, 12.26], [3.77, 0.0, 13.15], [3.77, 1.26, 14.04], [2.52, 1.26, 14.93], [2.52, 0.0, 15.82], [3.77, 0.0, 16.71], [3.79, 1.26, 17.59], [2.52, 1.26, 18.42], [2.49, 0.03, 19.29], [3.69, 0.0, 20.26], [3.35, 1.23, 21.12], [2.27, 1.26, 6.85], [3.67, 1.26, 7.62], [2.66, 3.78, 7.87], [2.51, 2.52, 8.71], [3.77, 2.52, 9.6], [3.78, 3.77, 10.49], [2.52, 3.77, 11.38], [2.52, 2.52, 12.26], [3.77, 2.52, 13.15], [3.77, 3.77, 14.04], [2.52, 3.77, 14.93], [2.52, 2.52, 15.82], [3.77, 2.52, 16.71], [3.78, 3.78, 17.6], [2.51, 3.78, 18.44], [2.52, 2.5, 19.27], [3.73, 2.49, 20.31], [3.26, 3.76, 20.86], [2.27, 3.78, 6.85], [3.67, 3.77, 7.62], [1.61, 0.86, 44.25], [4.09, 3.37, 44.25], [1.7, 3.47, 44.35], [3.99, 0.96, 44.35], [0.62, 1.91, 42.52], [0.04, 4.43, 42.52], [1.58, 3.46, 42.43], [4.12, 0.94, 42.42], [2.56, 5.0, 42.25], [3.13, 2.49, 42.25], [1.62, 1.07, 40.44], [4.08, 3.59, 40.44], [1.37, 3.44, 40.44], [4.33, 0.92, 40.44], [3.09, 2.43, 38.73], [2.61, 4.95, 38.73], [4.11, 0.94, 38.5], [1.59, 3.45, 38.5], [0.08, 4.47, 38.28], [0.57, 1.95, 38.28], [1.53, 0.78, 36.57], [4.13, 3.3, 36.57], [1.84, 3.48, 36.57], [3.82, 0.96, 36.57], [0.57, 1.95, 34.86], [0.08, 4.47, 34.86], [1.59, 3.45, 34.64], [4.11, 0.94, 34.64], [2.61, 4.95, 34.41], [3.09, 2.44, 34.41], [1.65, 1.09, 32.71], [4.08, 3.61, 32.71], [1.33, 3.42, 32.71], [4.39, 0.91, 32.71], [3.09, 2.43, 31.0], [2.61, 4.95, 31.0], [4.11, 0.94, 30.77], [1.59, 3.45, 30.77], [0.08, 4.47, 30.55], [0.57, 1.95, 30.55], [1.53, 0.78, 28.84], [4.13, 3.3, 28.84], [1.84, 3.48, 28.84], [3.82, 0.96, 28.84], [0.56, 1.96, 27.17], [0.08, 4.48, 27.14], [1.56, 3.45, 26.88], [4.11, 0.94, 26.87], [2.6, 4.94, 26.67], [3.07, 2.43, 26.7], [1.65, 1.13, 25.0], [4.01, 3.64, 24.97], [1.21, 3.37, 24.97], [4.45, 0.94, 24.92], [3.02, 2.39, 23.45], [2.58, 4.89, 23.5], [3.99, 0.88, 22.98], [1.56, 3.51, 23.03], [4.92, 4.27, 22.84], [0.9, 1.6, 22.35]], "relaxed_positions_A": [[0.15, 1.26, 7.87], [5.03, 0.0, 8.71], [1.26, 0.0, 9.6], [1.26, 1.26, 10.49], [5.03, 1.26, 11.38], [0.0, 0.0, 12.26], [1.26, 0.0, 13.15], [1.26, 1.26, 14.04], [0.0, 1.26, 14.93], [0.0, 0.0, 15.82], [1.26, 0.0, 16.71], [1.25, 1.26, 17.6], [0.01, 1.26, 18.55], [5.03, 5.03, 19.49], [1.33, 0.02, 20.33], [1.62, 1.32, 21.15], [4.79, 1.26, 6.85], [1.15, 1.26, 7.62], [0.15, 3.78, 7.87], [5.03, 2.52, 8.71], [1.26, 2.52, 9.6], [1.26, 3.77, 10.49], [5.03, 3.77, 11.38], [0.0, 2.52, 12.26], [1.26, 2.52, 13.15], [1.26, 3.77, 14.04], [0.0, 3.77, 14.93], [0.0, 2.52, 15.82], [1.26, 2.52, 16.71], [1.24, 3.77, 17.6], [5.03, 3.78, 18.55], [0.01, 2.51, 19.47], [1.37, 2.52, 20.25], [1.79, 3.76, 21.04], [4.79, 3.78, 6.85], [1.15, 3.77, 7.62], [2.66, 1.26, 7.87], [2.51, 0.0, 8.71], [3.77, 0.0, 9.6], [3.78, 1.26, 10.49], [2.52, 1.26, 11.38], [2.52, 0.0, 12.26], [3.77, 0.0, 13.15], [3.77, 1.26, 14.04], [2.52, 1.26, 14.93], [2.52, 0.0, 15.82], [3.77, 0.0, 16.71], [3.79, 1.26, 17.6], [2.53, 1.26, 18.43], [2.49, 0.02, 19.29], [3.69, 0.0, 20.29], [3.32, 1.23, 21.13], [2.27, 1.26, 6.85], [3.67, 1.26, 7.62], [2.66, 3.78, 7.87], [2.51, 2.52, 8.71], [3.77, 2.52, 9.6], [3.78, 3.77, 10.49], [2.52, 3.77, 11.38], [2.52, 2.52, 12.26], [3.77, 2.52, 13.15], [3.77, 3.77, 14.04], [2.52, 3.77, 14.93], [2.52, 2.52, 15.82], [3.77, 2.52, 16.71], [3.78, 3.78, 17.6], [2.51, 3.78, 18.44], [2.52, 2.5, 19.27], [3.73, 2.48, 20.31], [3.26, 3.76, 20.89], [2.27, 3.78, 6.85], [3.67, 3.77, 7.62], [1.66, 0.82, 44.18], [4.14, 3.33, 44.18], [1.75, 3.43, 44.28], [4.04, 0.92, 44.28], [0.67, 1.87, 42.45], [0.09, 4.39, 42.45], [1.63, 3.42, 42.36], [4.17, 0.91, 42.36], [2.61, 4.96, 42.18], [3.18, 2.45, 42.18], [1.67, 1.04, 40.37], [4.13, 3.55, 40.37], [1.42, 3.4, 40.37], [4.38, 0.88, 40.38], [3.15, 2.4, 38.66], [2.66, 4.92, 38.66], [4.16, 0.9, 38.43], [1.64, 3.41, 38.43], [0.13, 4.43, 38.21], [0.62, 1.91, 38.21], [1.59, 0.74, 36.5], [4.18, 3.26, 36.5], [1.9, 3.44, 36.5], [3.88, 0.92, 36.5], [0.62, 1.91, 34.8], [0.13, 4.43, 34.79], [1.64, 3.41, 34.57], [4.16, 0.9, 34.57], [2.66, 4.92, 34.34], [3.14, 2.4, 34.34], [1.7, 1.05, 32.64], [4.14, 3.57, 32.64], [1.38, 3.38, 32.64], [4.44, 0.88, 32.64], [3.15, 2.4, 30.93], [2.66, 4.92, 30.93], [4.16, 0.9, 30.7], [1.64, 3.41, 30.7], [0.13, 4.43, 30.48], [0.62, 1.91, 30.48], [1.59, 0.74, 28.77], [4.18, 3.26, 28.77], [1.9, 3.44, 28.77], [3.88, 0.92, 28.77], [0.64, 1.9, 27.09], [0.1, 4.41, 27.08], [1.61, 3.43, 26.86], [4.16, 0.92, 26.85], [2.63, 4.94, 26.63], [3.15, 2.43, 26.64], [1.7, 1.11, 25.0], [4.06, 3.64, 24.97], [1.29, 3.38, 24.95], [4.48, 0.92, 24.94], [3.12, 2.42, 23.32], [2.61, 4.93, 23.37], [4.1, 0.88, 22.96], [1.6, 3.47, 23.01], [4.96, 4.28, 22.71], [0.9, 1.64, 22.34]], "largest_force_eV_per_A": 0.134}, "notes_on_the_results": {"warnings": ["Alone, the slab of C has states deep in its gap, as a face that isn't fully reconstructed does. Its bare levels, the dipole and the work may therefore be far from a real surface's, and so may the line-up where the crystals hardly bond.", "Alone, the slab of CaMnO₃ has states deep in its gap, as a face that isn't fully reconstructed does. Its bare levels, the dipole and the work may therefore be far from a real surface's, and so may the line-up where the crystals hardly bond."]}, "run_times": ["structure search with the learned potential PET-MAD and D3 (132 atoms): 370 s on 16 vCPUs (AMD EPYC).", "r²SCAN+rVV10 potentials and edges of a bulk crystal in our DFT code, 2 runs (2 to 20 atoms): 7 to 11 s each on 16 vCPUs (AMD EPYC).", "HSE06 band edges of a bulk crystal in our DFT code, 2 runs (2 to 20 atoms): 4 to 27 s each on 16 vCPUs (AMD EPYC).", "r²SCAN+rVV10 relaxation of a slab in our DFT code, 7 runs (60 to 132 atoms): 109 to 2,889 s each on 16 vCPUs (Intel Xeon).", "r²SCAN+rVV10 single point of a slab in our DFT code, 5 runs (60 to 132 atoms): 16 to 231 s each on 16 vCPUs (Intel Xeon)."]}